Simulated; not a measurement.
{"series": "Clusters of 2 atoms on hydroxylated monoclinic HfO₂(-111), with 2.3 terminal OH and 2.3 bridging OH per nm²", "what_changes": "the metal", "about": "These values are gathered from the members' own records, and the series may have further members that aren't given here. A pair of members is compared in the methods that have both. The methods disagree on it if two put it in opposite orders, each by more than any stated margin, and it's otherwise too close to tell if one is within that margin. Signs are counted likewise. A percentage is null where the mean size is within the margin. Agreement between methods doesn't show that they're right.", "quantities": [{"quantity": "binding per atom, against lone adatoms, in eV", "methods_and_checks": ["Slab DFT in our DFT code, on the lowest flat and heaped clusters that a search with learned potentials and DFT found. Each semilocal method relaxed those, and any hybrid's or VASP's values are single points. A positive binding is a gain. One that breaks or much stretches a bond of the slab counts as reacted, and is used only where no other was found, or where most clusters react. A cluster is heaped if an atom sits on top of others, or stands over 1.2 Å above one and clearly further from the slab, so an upright one counts. Any other is called flat, and can be tilted, puckered or even three-dimensional. Either may be a saddle. This method missed our own marks against measurements. In r²SCAN+rVV10, dimers' binding on metals had a median error of 47% (0.09 eV; always guessing the measured median gives 34%), too strong in 6 of 14, with the right sign in 10 of 11 changes over 0.1 eV. Lone atoms' binding, nearly all on metals, had a median error of 26% (0.53 eV; always guessing the measured median gives 15%), too strong in 21 of 26, with the right sign in 48 of 62 changes over 0.1 eV. Whether the flat cluster of six is the lower gave the observed wetting in 50 of 59 pairs, and wrongly said 'wets' in 9 and 'does not wet' in 0, while guessing that metals alone are wetted gets 50. No nitride, silica or passivated face was among these. The search can miss a form's lowest cluster, and the slab, its mesh or a sheet's cell can be too small. A search of twice the effort from another seed, on 25 random pairs whose surface mostly stays intact, ended over 0.1 eV lower for 8 of 129 structures and as much higher for 1 (by at most 1.2 eV, or 11% of that one's binding against free atoms). It found 6 forms that the first hadn't, and missed 3. With a denser mesh (and a metal one layer thicker) or a wider sheet, the binding per atom of 12 clusters of four against free atoms moved by at most 0.09 eV (2%). Heaped less flat moved by at most 0.11 eV (10% of its mean size), but for one case whose new search missed the lowest heap, by 2.0 eV."], "members": [{"member": "Ag", "r²SCAN+rVV10": 0.92, "PBEsol": 1.01, "rev-vdW-DF2": 0.9, "HSE06+D3(BJ)": 0.88}, {"member": "Al", "note": "Its own record lists doubts.", "r²SCAN+rVV10": -0.08, "PBEsol": 0.08, "rev-vdW-DF2": -0.02, "HSE06+D3(BJ)": -0.02}, {"member": "Au", "r²SCAN+rVV10": 1.25, "PBEsol": 1.36, "rev-vdW-DF2": 1.22, "HSE06+D3(BJ)": 1.24}, {"member": "Bi", "r²SCAN+rVV10": 1.01, "PBEsol": 1.19, "rev-vdW-DF2": 1.1, "HSE06+D3(BJ)": 1.01}, {"member": "Co", "r²SCAN+rVV10": 0.58, "PBEsol": 0.26, "rev-vdW-DF2": 0.28, "HSE06+D3(BJ)": 0.72}, {"member": "Cu", "note": "Its own record lists doubts.", "r²SCAN+rVV10": 0.96, "PBEsol": 1.02, "rev-vdW-DF2": 1.04, "HSE06+D3(BJ)": 0.96}, {"member": "Fe", "note": "Its own record lists doubts.", "r²SCAN+rVV10": 0.43, "PBEsol": 0.86, "rev-vdW-DF2": 0.78, "HSE06+D3(BJ)": 0.24}, {"member": "In", "r²SCAN+rVV10": 0.12, "PBEsol": 0.24, "rev-vdW-DF2": 0.19, "HSE06+D3(BJ)": 0.16}, {"member": "Ir", "note": "The surface reacts, and a lower structure may well have been missed.", "r²SCAN+rVV10": 0.31, "PBEsol": 0.5, "rev-vdW-DF2": 0.39, "HSE06+D3(BJ)": 0.26}, {"member": "Mg", "note": "Its own record lists doubts.", "r²SCAN+rVV10": 0.35, "PBEsol": 0.22, "rev-vdW-DF2": 0.17, "HSE06+D3(BJ)": 0.32}, {"member": "Mn", "note": "Its own record lists doubts.", "r²SCAN+rVV10": 0.51, "PBEsol": 0.56, "rev-vdW-DF2": 0.55, "HSE06+D3(BJ)": 0.51}, {"member": "Mo", "note": "Its own record lists doubts.", "r²SCAN+rVV10": 1.2, "PBEsol": 1.5, "rev-vdW-DF2": 1.57, "HSE06+D3(BJ)": 1.1}, {"member": "Nb", "note": "A reacted structure lies 0.3 eV lower in r²SCAN+rVV10. Its own record lists doubts.", "r²SCAN+rVV10": 0.98, "PBEsol": 1.42, "rev-vdW-DF2": 1.33, "HSE06+D3(BJ)": 0.97}, {"member": "Ni", "note": "Its own record lists doubts.", "r²SCAN+rVV10": 0.05, "PBEsol": -0.29, "rev-vdW-DF2": -0.24, "HSE06+D3(BJ)": 0.35}, {"member": "Pd", "note": "Its own record lists doubts.", "r²SCAN+rVV10": -0.17, "PBEsol": -0.19, "rev-vdW-DF2": -0.17, "HSE06+D3(BJ)": -0.17}, {"member": "Pt", "note": "Its own record lists doubts.", "r²SCAN+rVV10": -0.33, "PBEsol": -0.47, "rev-vdW-DF2": -0.38, "HSE06+D3(BJ)": -0.41}, {"member": "Rh", "note": "A reacted structure lies 0.4 eV lower in r²SCAN+rVV10. Its own record lists doubts.", "r²SCAN+rVV10": 0.21, "PBEsol": 0.26, "rev-vdW-DF2": 0.21, "HSE06+D3(BJ)": 0.08}, {"member": "Ru", "note": "Its own record lists doubts.", "r²SCAN+rVV10": 0.31, "PBEsol": 0.68, "rev-vdW-DF2": 0.64, "HSE06+D3(BJ)": 0.15}, {"member": "Sb", "r²SCAN+rVV10": 1.09, "PBEsol": 1.26, "rev-vdW-DF2": 1.14, "HSE06+D3(BJ)": 1.07}, {"member": "W", "note": "Its own record lists doubts.", "r²SCAN+rVV10": 1.32, "rev-vdW-DF2": 1.48, "HSE06+D3(BJ)": 1.22}, {"member": "Zn", "r²SCAN+rVV10": 0.05, "PBEsol": 0.06, "rev-vdW-DF2": 0.0, "HSE06+D3(BJ)": 0.02}], "agreement": {"margin": 0.04, "all methods": {"on_each_member's_sign": {"agree": 18, "disagree": 2, "too_close_to_tell": 1}, "on_each_pair's_order": {"agree": 172, "disagree": 23, "too_close_to_tell": 15}}, "rev-vdW-DF2 against r²SCAN+rVV10": {"on_each_member's_sign": {"agree": 18, "disagree": 1, "too_close_to_tell": 2}, "on_each_pair's_order": {"agree": 186, "disagree": 12, "too_close_to_tell": 12}, "mean_difference": 0.0529, "mean_absolute_difference_as_percent_of_the_mean_size": 24.1, "mean_absolute_difference_in_changes_between_members_as_percent_of_their_mean_size": 35.3}, "HSE06+D3(BJ) against r²SCAN+rVV10": {"on_each_member's_sign": {"agree": 19, "disagree": 0, "too_close_to_tell": 2}, "on_each_pair's_order": {"agree": 190, "disagree": 7, "too_close_to_tell": 13}, "mean_difference": -0.0195, "mean_absolute_difference_as_percent_of_the_mean_size": 12.2, "mean_absolute_difference_in_changes_between_members_as_percent_of_their_mean_size": 18.4}, "PBEsol against r²SCAN+rVV10": {"on_each_member's_sign": {"agree": 18, "disagree": 2}, "on_each_pair's_order": {"agree": 165, "disagree": 11, "too_close_to_tell": 14}, "mean_difference": 0.089, "mean_absolute_difference_as_percent_of_the_mean_size": 33.7, "mean_absolute_difference_in_changes_between_members_as_percent_of_their_mean_size": 42.8}}}, {"quantity": "energy per atom over the bulk metal, in eV", "methods_and_checks": ["Slab DFT in our DFT code, on the lowest flat and heaped clusters that a search with learned potentials and DFT found. Each semilocal method relaxed those, and any hybrid's or VASP's values are single points. A positive binding is a gain. One that breaks or much stretches a bond of the slab counts as reacted, and is used only where no other was found, or where most clusters react. A cluster is heaped if an atom sits on top of others, or stands over 1.2 Å above one and clearly further from the slab, so an upright one counts. Any other is called flat, and can be tilted, puckered or even three-dimensional. Either may be a saddle. This method missed our own marks against measurements. In r²SCAN+rVV10, dimers' binding on metals had a median error of 47% (0.09 eV; always guessing the measured median gives 34%), too strong in 6 of 14, with the right sign in 10 of 11 changes over 0.1 eV. Lone atoms' binding, nearly all on metals, had a median error of 26% (0.53 eV; always guessing the measured median gives 15%), too strong in 21 of 26, with the right sign in 48 of 62 changes over 0.1 eV. Whether the flat cluster of six is the lower gave the observed wetting in 50 of 59 pairs, and wrongly said 'wets' in 9 and 'does not wet' in 0, while guessing that metals alone are wetted gets 50. No nitride, silica or passivated face was among these. The search can miss a form's lowest cluster, and the slab, its mesh or a sheet's cell can be too small. A search of twice the effort from another seed, on 25 random pairs whose surface mostly stays intact, ended over 0.1 eV lower for 8 of 129 structures and as much higher for 1 (by at most 1.2 eV, or 11% of that one's binding against free atoms). It found 6 forms that the first hadn't, and missed 3. With a denser mesh (and a metal one layer thicker) or a wider sheet, the binding per atom of 12 clusters of four against free atoms moved by at most 0.09 eV (2%). Heaped less flat moved by at most 0.11 eV (10% of its mean size), but for one case whose new search missed the lowest heap, by 2.0 eV."], "members": [{"member": "Ag", "r²SCAN+rVV10": 1.38, "PBEsol": 1.43, "rev-vdW-DF2": 1.25}, {"member": "Al", "note": "Its own record lists doubts.", "r²SCAN+rVV10": 1.37, "PBEsol": 1.42, "rev-vdW-DF2": 1.23}, {"member": "Au", "r²SCAN+rVV10": 1.29, "PBEsol": 1.35, "rev-vdW-DF2": 1.17}, {"member": "Co", "r²SCAN+rVV10": 2.21, "PBEsol": 2.68, "rev-vdW-DF2": 2.49}, {"member": "Cu", "note": "Its own record lists doubts.", "r²SCAN+rVV10": 1.63, "PBEsol": 1.69, "rev-vdW-DF2": 1.44}, {"member": "Fe", "note": "Its own record lists doubts.", "r²SCAN+rVV10": 2.36, "PBEsol": 2.66, "rev-vdW-DF2": 2.44}, {"member": "Ir", "note": "The surface reacts, and a lower structure may well have been missed.", "r²SCAN+rVV10": 3.08, "PBEsol": 3.16, "rev-vdW-DF2": 3.1}, {"member": "Mg", "note": "Its own record lists doubts.", "r²SCAN+rVV10": 0.62, "PBEsol": 0.84, "rev-vdW-DF2": 0.63}, {"member": "Mo", "note": "Its own record lists doubts.", "r²SCAN+rVV10": 3.47, "PBEsol": 3.63, "rev-vdW-DF2": 3.38}, {"member": "Nb", "note": "A reacted structure lies 0.3 eV lower in r²SCAN+rVV10. Its own record lists doubts.", "r²SCAN+rVV10": 2.99, "PBEsol": 3.17, "rev-vdW-DF2": 3.02}, {"member": "Ni", "note": "Its own record lists doubts.", "r²SCAN+rVV10": 2.05, "PBEsol": 2.33, "rev-vdW-DF2": 2.13}, {"member": "Pd", "note": "Its own record lists doubts.", "r²SCAN+rVV10": 1.89, "PBEsol": 1.96, "rev-vdW-DF2": 1.82}, {"member": "Pt", "note": "Its own record lists doubts.", "r²SCAN+rVV10": 2.56, "PBEsol": 2.73, "rev-vdW-DF2": 2.54}, {"member": "Re", "note": "The surface reacts, and a lower structure may well have been missed.", "r²SCAN+rVV10": 4.18, "PBEsol": 4.23, "rev-vdW-DF2": 4.12}, {"member": "Rh", "note": "A reacted structure lies 0.4 eV lower in r²SCAN+rVV10. Its own record lists doubts.", "r²SCAN+rVV10": 2.72, "PBEsol": 2.98, "rev-vdW-DF2": 2.85}, {"member": "Ru", "note": "Its own record lists doubts.", "r²SCAN+rVV10": 3.65, "PBEsol": 3.89, "rev-vdW-DF2": 3.68}, {"member": "Ta", "note": "The surface reacts, and a lower structure may well have been missed.", "r²SCAN+rVV10": 2.85, "PBEsol": 2.81, "rev-vdW-DF2": 2.73}, {"member": "Ti", "note": "The surface reacts, and a lower structure may well have been missed.", "r²SCAN+rVV10": 1.74, "PBEsol": 1.87, "rev-vdW-DF2": 1.82}, {"member": "W", "note": "Its own record lists doubts.", "r²SCAN+rVV10": 4.66, "rev-vdW-DF2": 4.57}, {"member": "Zn", "r²SCAN+rVV10": 1.16, "PBEsol": 1.2, "rev-vdW-DF2": 0.81}], "agreement": {"margin": 0.04, "all methods": {"on_each_member's_sign": {"agree": 20, "disagree": 0}, "on_each_pair's_order": {"agree": 185, "disagree": 2, "too_close_to_tell": 3}}, "rev-vdW-DF2 against r²SCAN+rVV10": {"on_each_member's_sign": {"agree": 20, "disagree": 0}, "on_each_pair's_order": {"agree": 186, "disagree": 2, "too_close_to_tell": 2}, "mean_difference": -0.032, "mean_absolute_difference_as_percent_of_the_mean_size": 4.4, "mean_absolute_difference_in_changes_between_members_as_percent_of_their_mean_size": 12.2}, "PBEsol against r²SCAN+rVV10": {"on_each_member's_sign": {"agree": 19, "disagree": 0}, "on_each_pair's_order": {"agree": 167, "disagree": 1, "too_close_to_tell": 3}, "mean_difference": 0.149, "mean_absolute_difference_as_percent_of_the_mean_size": 6.7, "mean_absolute_difference_in_changes_between_members_as_percent_of_their_mean_size": 12.4}}}, {"quantity": "heaped less flat, for the whole cluster (positive if flat is lower), in eV", "methods_and_checks": ["Slab DFT in our DFT code, on the lowest flat and heaped clusters that a search with learned potentials and DFT found. Each semilocal method relaxed those, and any hybrid's or VASP's values are single points. A positive binding is a gain. One that breaks or much stretches a bond of the slab counts as reacted, and is used only where no other was found, or where most clusters react. A cluster is heaped if an atom sits on top of others, or stands over 1.2 Å above one and clearly further from the slab, so an upright one counts. Any other is called flat, and can be tilted, puckered or even three-dimensional. Either may be a saddle. This method missed our own marks against measurements. In r²SCAN+rVV10, dimers' binding on metals had a median error of 47% (0.09 eV; always guessing the measured median gives 34%), too strong in 6 of 14, with the right sign in 10 of 11 changes over 0.1 eV. Lone atoms' binding, nearly all on metals, had a median error of 26% (0.53 eV; always guessing the measured median gives 15%), too strong in 21 of 26, with the right sign in 48 of 62 changes over 0.1 eV. Whether the flat cluster of six is the lower gave the observed wetting in 50 of 59 pairs, and wrongly said 'wets' in 9 and 'does not wet' in 0, while guessing that metals alone are wetted gets 50. No nitride, silica or passivated face was among these. The search can miss a form's lowest cluster, and the slab, its mesh or a sheet's cell can be too small. A search of twice the effort from another seed, on 25 random pairs whose surface mostly stays intact, ended over 0.1 eV lower for 8 of 129 structures and as much higher for 1 (by at most 1.2 eV, or 11% of that one's binding against free atoms). It found 6 forms that the first hadn't, and missed 3. With a denser mesh (and a metal one layer thicker) or a wider sheet, the binding per atom of 12 clusters of four against free atoms moved by at most 0.09 eV (2%). Heaped less flat moved by at most 0.11 eV (10% of its mean size), but for one case whose new search missed the lowest heap, by 2.0 eV."], "members": [{"member": "Au", "r²SCAN+rVV10": 0.68, "PBEsol": 0.54, "rev-vdW-DF2": 0.49, "HSE06+D3(BJ)": 0.59}, {"member": "Bi", "r²SCAN+rVV10": 0.55, "PBEsol": 0.42, "rev-vdW-DF2": 0.39, "HSE06+D3(BJ)": 0.65}, {"member": "Fe", "note": "Its own record lists doubts.", "r²SCAN+rVV10": 1.05, "HSE06+D3(BJ)": 0.92}, {"member": "Mn", "note": "Its own record lists doubts.", "r²SCAN+rVV10": 2.1, "HSE06+D3(BJ)": 1.69}, {"member": "Mo", "note": "Its own record lists doubts.", "r²SCAN+rVV10": 1.14, "rev-vdW-DF2": 1.26, "HSE06+D3(BJ)": 1.02}, {"member": "Nb", "note": "A reacted structure lies 0.3 eV lower in r²SCAN+rVV10. Its own record lists doubts.", "r²SCAN+rVV10": 2.07, "PBEsol": 2.02, "rev-vdW-DF2": 1.88, "HSE06+D3(BJ)": 2.06}, {"member": "Ni", "note": "Its own record lists doubts.", "r²SCAN+rVV10": 1.53, "PBEsol": 1.56, "HSE06+D3(BJ)": 1.3}, {"member": "Pt", "note": "Its own record lists doubts.", "r²SCAN+rVV10": 0.7, "PBEsol": 0.72, "rev-vdW-DF2": 0.58, "HSE06+D3(BJ)": 0.72}, {"member": "Rh", "note": "A reacted structure lies 0.4 eV lower in r²SCAN+rVV10. Its own record lists doubts.", "r²SCAN+rVV10": 1.23, "PBEsol": 1.34, "rev-vdW-DF2": 1.15}, {"member": "Ru", "note": "Its own record lists doubts.", "r²SCAN+rVV10": 0.49, "PBEsol": 0.95, "rev-vdW-DF2": 0.84, "HSE06+D3(BJ)": 0.53}, {"member": "Sb", "r²SCAN+rVV10": 0.55, "PBEsol": 0.46, "rev-vdW-DF2": 0.44, "HSE06+D3(BJ)": 0.64}, {"member": "Zn", "r²SCAN+rVV10": 0.49, "PBEsol": 0.3, "HSE06+D3(BJ)": 0.29}], "agreement": {"margin": 0.05, "all methods": {"on_each_member's_sign": {"agree": 12, "disagree": 0}, "on_each_pair's_order": {"agree": 53, "disagree": 6, "too_close_to_tell": 5}}, "HSE06+D3(BJ) against r²SCAN+rVV10": {"on_each_member's_sign": {"agree": 11, "disagree": 0}, "on_each_pair's_order": {"agree": 49, "disagree": 1, "too_close_to_tell": 5}, "mean_difference": -0.0855, "mean_absolute_difference_as_percent_of_the_mean_size": 12.7, "mean_absolute_difference_in_changes_between_members_as_percent_of_their_mean_size": 26.3}, "PBEsol against r²SCAN+rVV10": {"on_each_member's_sign": {"agree": 9, "disagree": 0}, "on_each_pair's_order": {"agree": 29, "disagree": 4, "too_close_to_tell": 3}, "mean_difference": 0.00222, "mean_absolute_difference_as_percent_of_the_mean_size": 14.7, "mean_absolute_difference_in_changes_between_members_as_percent_of_their_mean_size": 34.5}, "rev-vdW-DF2 against r²SCAN+rVV10": {"on_each_member's_sign": {"agree": 8, "disagree": 0}, "on_each_pair's_order": {"agree": 20, "disagree": 5, "too_close_to_tell": 3}, "mean_difference": -0.0475, "mean_absolute_difference_as_percent_of_the_mean_size": 17.8, "mean_absolute_difference_in_changes_between_members_as_percent_of_their_mean_size": 34.3}}}]}